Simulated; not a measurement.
{"series": "Adsorption of the monoaminosilanes on hydroxylated monoclinic HfO₂(-111), with 2.3 terminal OH, 2.3 bridging OH and 2.3 H₂O per nm²", "what_changes": "the amino group", "about": "These values are gathered from the members' own records, and the series may have further members that aren't given here. A pair of members is compared in the methods that have both. The methods disagree on it if two put it in opposite orders, each by more than any stated margin, and it's otherwise too close to tell if one is within that margin. Signs are counted likewise. A percentage is null where the mean size is within the margin. Agreement between methods doesn't show that they're right.", "quantities": [{"quantity": "adsorption energy, in eV", "methods_and_checks": ["Plane-wave PAW DFT, with one adsorbate in a periodic slab's cell. A learned potential proposed the poses, r²SCAN+rVV10 relaxed the best, and the other functionals took its lowest structure, which they relaxed again on metals and left as it was elsewhere, so another form may be lower in them. Each value is for the lowest structure found in which the adsorbate stays whole, counted from the clean slab and the free adsorbate, and is negative for binding. A member that reacted in every start, or in effect in its lowest structure, is missing. Reactions weren't searched for and no barrier was calculated, so a member with no remark on a lower product may be only metastable too. Members can also differ in their cell, as each one's coverage shows, and unlike surfaces in their slab's thickness and in how fully they're ended."], "members": [{"member": "SiH3(NMe2)", "note": "0.8 per nm²; N bonded to the surface's Hf at 2.37 Å; its class is unchecked against measurements", "r²SCAN+rVV10": -1.01, "rev-vdW-DF2": -0.61, "RPBE-D3": -0.55, "HSE06-D3": -1.15, "ωB97M-V": -1.01}, {"member": "SiH3(NiPr2)", "note": "0.8 per nm²; H bonded to the surface's Hf at 2.26 Å; its class is unchecked against measurements", "r²SCAN+rVV10": -0.8, "rev-vdW-DF2": -0.64, "RPBE-D3": -0.7, "HSE06-D3": -0.9, "ωB97M-V": -0.82}, {"member": "SiH3(NSi2H6)", "note": "0.8 per nm²; N bonded to the surface's Hf at 2.36 Å; its class is unchecked against measurements", "r²SCAN+rVV10": -0.74, "rev-vdW-DF2": -0.35, "RPBE-D3": -0.32, "HSE06-D3": -1.12, "ωB97M-V": -0.82}], "agreement": {"margin": 0.05, "all methods": {"on_each_member's_sign": {"agree": 3, "disagree": 0}, "on_each_pair's_order": {"agree": 0, "disagree": 2, "too_close_to_tell": 1}}, "rev-vdW-DF2 against r²SCAN+rVV10": {"on_each_member's_sign": {"agree": 3, "disagree": 0}, "on_each_pair's_order": {"agree": 2, "disagree": 0, "too_close_to_tell": 1}, "mean_difference": 0.317, "mean_absolute_difference_as_percent_of_the_mean_size": 37.3, "mean_absolute_difference_in_changes_between_members_as_percent_of_their_mean_size": 88.9}, "RPBE-D3 against r²SCAN+rVV10": {"on_each_member's_sign": {"agree": 3, "disagree": 0}, "on_each_pair's_order": {"agree": 2, "disagree": 1}, "mean_difference": 0.327, "mean_absolute_difference_as_percent_of_the_mean_size": 38.4, "mean_absolute_difference_in_changes_between_members_as_percent_of_their_mean_size": 133.3}, "HSE06-D3 against r²SCAN+rVV10": {"on_each_member's_sign": {"agree": 3, "disagree": 0}, "on_each_pair's_order": {"agree": 1, "disagree": 1, "too_close_to_tell": 1}, "mean_difference": -0.207, "mean_absolute_difference_as_percent_of_the_mean_size": 24.3, "mean_absolute_difference_in_changes_between_members_as_percent_of_their_mean_size": 103.7}, "ωB97M-V against r²SCAN+rVV10": {"on_each_member's_sign": {"agree": 3, "disagree": 0}, "on_each_pair's_order": {"agree": 2, "disagree": 0, "too_close_to_tell": 1}, "mean_difference": -0.0333, "mean_absolute_difference_as_percent_of_the_mean_size": 3.9, "mean_absolute_difference_in_changes_between_members_as_percent_of_their_mean_size": 29.6}}}]}